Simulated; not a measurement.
{"series": "Adsorption of compounds of Zr on GaN(0001), with OH on three in four of the top Ga atoms and H₂O on the rest", "what_changes": "the ligands", "about": "These values are gathered from the members' own records, and the series may have further members that aren't given here. A pair of members is compared in the methods that have both. The methods disagree on it if two put it in opposite orders, each by more than any stated margin, and it's otherwise too close to tell if one is within that margin. Signs are counted likewise. A percentage is null where the mean size is within the margin. Agreement between methods doesn't show that they're right.", "quantities": [{"quantity": "adsorption energy, in eV", "methods_and_checks": ["Plane-wave PAW DFT, with one adsorbate in a periodic slab's cell. A learned potential proposed the poses, r²SCAN+rVV10 relaxed the best, and the other functionals took its lowest structure, which they relaxed again on metals and left as it was elsewhere, so another form may be lower in them. Each value is for the lowest structure found in which the adsorbate stays whole, counted from the clean slab and the free adsorbate, and is negative for binding. A member that reacted in every start, or in effect in its lowest structure, is missing. Reactions weren't searched for and no barrier was calculated, so a member with no remark on a lower product may be only metastable too. Members can also differ in their cell, as each one's coverage shows, and unlike surfaces in their slab's thickness and in how fully they're ended."], "members": [{"member": "ZrCl4", "note": "1.0 per nm²; Zr bonded to the surface's O at 2.22 Å, hydrogen-bonded, with 1 O–H bond of the slab opened; counted from a metastable form of the clean slab; the search also met a lower product of a reaction, at -2.79 eV in r²SCAN+rVV10; its class is unchecked against measurements", "r²SCAN+rVV10": -2.26, "rev-vdW-DF2": -1.83, "RPBE-D3": -1.52, "HSE06-D3": -2.42, "ωB97M-V": -2.4}, {"member": "Zr(NMe2)4", "note": "1.0 per nm²; Zr bonded to the surface's O at 2.35 Å, hydrogen-bonded; counted from a metastable form of the clean slab; the search also met a lower product of a reaction, at -3.38 eV in r²SCAN+rVV10; its class is unchecked against measurements", "r²SCAN+rVV10": -1.27, "rev-vdW-DF2": -0.98, "RPBE-D3": -1.02, "HSE06-D3": -1.19, "ωB97M-V": -1.1}, {"member": "ZrCp(NMe2)3", "note": "1.0 per nm²; hydrogen-bonded; counted from a metastable form of the clean slab; its class is unchecked against measurements", "r²SCAN+rVV10": -0.87, "rev-vdW-DF2": -0.69, "RPBE-D3": -0.77, "HSE06-D3": -0.87, "ωB97M-V": -0.93}, {"member": "Zr(NEtMe)4", "note": "1.0 per nm²; Zr bonded to the surface's O at 2.47 Å, hydrogen-bonded; counted from a metastable form of the clean slab; without the slab its periodic images attract it by 0.13 eV in r²SCAN+rVV10; the search also met a lower product of a reaction, at -2.42 eV in r²SCAN+rVV10; its class is unchecked against measurements. ", "r²SCAN+rVV10": -1.14, "rev-vdW-DF2": -0.77, "RPBE-D3": -0.77, "HSE06-D3": -1.01, "ωB97M-V": -1.11}], "agreement": {"margin": 0.05, "all methods": {"on_each_member's_sign": {"agree": 4, "disagree": 0}, "on_each_pair's_order": {"agree": 4, "disagree": 0, "too_close_to_tell": 2}}, "rev-vdW-DF2 against r²SCAN+rVV10": {"on_each_member's_sign": {"agree": 4, "disagree": 0}, "on_each_pair's_order": {"agree": 6, "disagree": 0}, "mean_difference": 0.317, "mean_absolute_difference_as_percent_of_the_mean_size": 22.9, "mean_absolute_difference_in_changes_between_members_as_percent_of_their_mean_size": 19.3}, "RPBE-D3 against r²SCAN+rVV10": {"on_each_member's_sign": {"agree": 4, "disagree": 0}, "on_each_pair's_order": {"agree": 5, "disagree": 0, "too_close_to_tell": 1}, "mean_difference": 0.365, "mean_absolute_difference_as_percent_of_the_mean_size": 26.4, "mean_absolute_difference_in_changes_between_members_as_percent_of_their_mean_size": 47.4}, "HSE06-D3 against r²SCAN+rVV10": {"on_each_member's_sign": {"agree": 4, "disagree": 0}, "on_each_pair's_order": {"agree": 6, "disagree": 0}, "mean_difference": 0.0125, "mean_absolute_difference_as_percent_of_the_mean_size": 6.7, "mean_absolute_difference_in_changes_between_members_as_percent_of_their_mean_size": 22.1}, "ωB97M-V against r²SCAN+rVV10": {"on_each_member's_sign": {"agree": 4, "disagree": 0}, "on_each_pair's_order": {"agree": 5, "disagree": 0, "too_close_to_tell": 1}, "mean_difference": 0.0, "mean_absolute_difference_as_percent_of_the_mean_size": 7.2, "mean_absolute_difference_in_changes_between_members_as_percent_of_their_mean_size": 23.7}}}]}